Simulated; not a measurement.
{"reaction": "MoI4 + (CH3)2NNH2 → Mo(CH3N(CH3)NH)I3 + HI", "what": "Protolysis in the gas: the CH3N(CH3)NH of (CH3)2NNH2 takes the place of I on Mo, and that leaves with its H.", "about": "One reaction of two uncharged molecules in the gas. The first is a precursor for atomic layer or chemical vapour deposition, a fragment of one or the product of its earlier exchanges, and the other a co-reactant, etchant, by-product or radical that it may meet. Such reactions run where doses overlap, and are only analogues of those on a surface. The reaction was listed by rule, so the same pair may react faster in another way, and its molecules may never have been made. Each is taken as a monomer, though some, such as BH3 and many of Al's, dimerise. Formulas show which atoms are joined, and no multiple bonds.", "method": {"program": "PySCF 2.15.1, in Gaussian basis sets with density fitting. Elements beyond Kr have scalar-relativistic core potentials, and lighter ones no relativity.", "search": "The learned potential OrbMol-v2 searched each molecule's shapes, conformers and spins. It sought the path from random guesses with the bonds half made, and by drawing the free molecules together, and followed each saddle down on both sides. Isomers of one complex are taken to interconvert freely.", "structures": "The lowest few forms of each molecule and the lowest path's saddles were relaxed in ωB97X-D3(BJ), in def2-TZVP with def2-SVP on C and H. So were that path's intermediates, and the reactants' complex and the deepest one where the potential binds them by over 34 kJ/mol, in one whole spin. That functional also gave the harmonic vibrations (by finite differences), the dipoles, the Mayer bond orders and the Hirshfeld charges, whose free atoms are spherical, spin-restricted Hartree–Fock ones.", "energies": "Single points on those structures in def2-TZVPD, with no counterpoise correction. ωB97M-V is the main method, and each molecule has the spin that is lowest in it. Open shells are unrestricted, and so is a singlet saddle, pair's complex or molecule with a partly filled d shell, where ωB97X-D3(BJ) finds that lower. Those states were tested for stability only in that functional, from which the others start. The d⁰ molecules of Cr, Ru and Os were tested too, unless a doubt says otherwise, but are taken as open shells only where all four functionals prefer that by 8 kJ/mol or more, since exact exchange favours it. Other singlet molecules are restricted and untested. r²SCAN has no exact exchange, and usually puts barriers too low. Spin–orbit coupling is left out, but for the levels of free O, OH and halogen atoms, which are from separate first-order PBE0 runs in our DFT code.", "thermal_terms": "Ideal gases at 1 bar, of rigid rotors with unscaled harmonic vibrations, each in one conformer. The entropy of modes under about 100 cm⁻¹ is damped by Grimme's formula. All the methods share these terms.", "rates": "Transition-state theory from the free reactants over each saddle, with Eckart's tunnelling. That is in series with their meeting, as hard spheres 5 Å across, and with the products' parting, by detailed balance with such a meeting (or for a single product, with its falling apart at kT/h). They're forward rates, in the limit of high pressure, with any complex in a steady state. An error of 10 kJ/mol changes one eightfold at 300 °C. The shared entropies' error can be tenfold too, and isn't in the spread."}, "known_errors": ["Against measurements on small molecules, ωB97M-V missed three of our five marks. Its reaction enthalpies are off by 7 kJ/mol on average (8%) in 27 cases with no transition metal, which passed, and by 20 (24%) in 14 with one, which missed. Its 16 rates of abstraction are off threefold on average, which passed. Its 12 other rates are off twentyfold, and their changes between like cases by 106%, which missed. The worst are its only two of transition metals: Ti(NMe2)4 with NH3 is ten million times too slow, for no known reason, and Fe(CO)4 with H2, which changes spin, 20,000 times too fast. Its 20 activation energies are off by 7 kJ/mol (42%), which missed. In that order CCSD(T), which lacks that Ti case, is off by 6%, 16%, elevenfold, eightfold and 21%. Four more cases have no calculated rate. Nearly all the rates are of silanes and germanes, and none is of Mo, W, Ru, Rh or Ir, nor of an exchange between centres, a silylation, an addition to an oxo or a transfer of O.", "In 47 random cases with a rate, most of them small, a separate search from other random starts gave one over ten times higher in 1 (2%), by 300,000 times, and over ten times lower in 2.", "DFT refines only the potential's lowest saddle for a stage, unless that fails. "], "molecules": {"MoI4": {"spin": "triplet", "other_spins_over_it_kJ_mol": {"singlet, as one determinant that mixes spins (⟨S²⟩ is 1.01 in ωB97M-V), so the pure spin's gap can be twice this": {"ωB97M-V": 33.4, "PW6B95-D3(BJ)": 30.6, "PBE0-D3(BJ)": 33.5, "r²SCAN-D4": 39.8}}, "reacting_bonds": ["Mo–I 2.53 Å, order 1.28"], "charges_e": ["Mo +0.34"], "dipole_D": 0.0, "symmetry_number": 12}, "(CH3)2NNH2": {"spin": "singlet", "reacting_bonds": ["H–N 1.01 Å, order 0.99"], "dipole_D": 1.7, "symmetry_number": 1}, "Mo(CH3N(CH3)NH)I3": {"spin": "triplet", "other_spins_over_it_kJ_mol": {"singlet, as one determinant that mixes spins (⟨S²⟩ is 0.94 in ωB97M-V), so the pure spin's gap can be twice this": {"ωB97M-V": 31.7, "PW6B95-D3(BJ)": 28.8, "PBE0-D3(BJ)": 31.6, "r²SCAN-D4": 36.2}}, "reacting_bonds": ["Mo–N 1.91 Å, order 1.03; summed over that group's 2 donor atoms, 1.40"], "charges_e": ["Mo +0.43"], "dipole_D": 6.97, "symmetry_number": 1}, "HI": {"spin": "singlet", "reacting_bonds": ["H–I 1.61 Å, order 0.99"], "dipole_D": 0.51, "symmetry_number": 1}}, "reaction_enthalpy_at_298_K_kJ_mol": {"ωB97M-V": -22.0, "PW6B95-D3(BJ)": -2.3, "PBE0-D3(BJ)": -5.4, "r²SCAN-D4": -1.8, "range": "20.2 kJ/mol, of values near zero", "signs": "too near zero to tell"}, "of_which_zero_point_kJ_mol": -13.8, "reaction_entropy_at_298_K_J_mol_K": -13.8, "ωB97M-V_reaction_free_energy_at_1_bar_kJ_mol": {"100 °C": -16.9, "200 °C": -15.9, "300 °C": -15.2, "400 °C": -14.6}, "paths": [{"whole_spin": "triplet", "tries": 176, "path": "The lowest found. A lower one may exist.", "stages": [{"saddle_between": "the reactants' complex and the products' complex, by descents in DFT", "imaginary_mode_cm-1": "21i", "enthalpy_over_the_free_reactants_at_298_K_kJ_mol": {"ωB97M-V": -5.1, "PW6B95-D3(BJ)": 5.6, "PBE0-D3(BJ)": -9.4, "r²SCAN-D4": -1.8, "range": "15.0 kJ/mol, of values near zero", "signs": "differ"}, "of_which_zero_point_kJ_mol": 2.3, "entropy_at_298_K_J_mol_K": -186.9, "parting": ["Mo–I 4.35 Å, order 0.06", "H–N 1.11 Å, order 0.65"], "forming": ["Mo–N 2.08 Å, order 0.65; summed over that group's 2 donor atoms, 1.14", "H–I 2.11 Å, order 0.51"], "charge_on_the_first_reactants_atoms_e": -0.42, "spin_on_them": 1.94, "structure_Å": "Mo 0.00 0.00 0.00; I 2.41 -0.61 0.48; I 0.14 -1.57 4.05; I -0.27 -1.04 -2.34; I -0.62 2.45 -0.50; C -3.09 -0.82 0.03; H -2.78 -1.42 -0.84; H -3.55 0.10 -0.33; H -3.80 -1.38 0.66; N -1.91 -0.45 0.82; C -2.25 0.30 2.05; H -2.89 -0.32 2.70; H -1.34 0.55 2.61; H -2.77 1.21 1.73; N -0.98 -1.50 1.04; H -1.24 -2.36 0.57; H -0.67 -1.64 2.10"}], "lowest_complexes_found": [{"what": "the reactants' complex", "enthalpy_over_the_free_reactants_at_298_K_kJ_mol": {"ωB97M-V": -95.7, "PW6B95-D3(BJ)": -85.4, "PBE0-D3(BJ)": -89.8, "r²SCAN-D4": -68.5, "range": "27.2 kJ/mol, 32% of their mean size", "signs": "agree"}, "entropy_at_298_K_J_mol_K": -179.4, "parting": ["Mo–I 2.69 Å, order 0.97", "H–N 1.02 Å, order 0.91"], "forming": ["Mo–N 2.14 Å, order 0.56; summed over that group's 2 donor atoms, 0.89", "H–I 3.00 Å, order 0.02"], "charge_on_the_first_reactants_atoms_e": -0.42, "spin_on_them": 1.97}]}], "rates": {"°C": [100, 200, 300, 400], "log10_rate_constant_cm3_per_molecule_and_s": {"ωB97M-V": [-15.5, -15.5, -15.5, -15.4], "PW6B95-D3(BJ)": [-17.0, -16.7, -16.4, -16.2], "PBE0-D3(BJ)": [-14.9, -15.0, -15.1, -15.1], "r²SCAN-D4": [-16.0, -15.9, -15.8, -15.7], "range": [2.1, 1.7, 1.3, 1.1]}, "ωB97M-V_log10_chance_per_collision": [-6.0, -6.0, -6.0, -6.0], "ωB97M-V_limited_at_300_°C_by": "a saddle", "ωB97M-V_tunnelling_factor_at_the_highest_saddle": [1.0, 1.0, 1.0, 1.0]}, "doubts": ["Some of these results are doubtful; see the notes after them."], "notes_on_the_results": {"doubts": ["Its highest saddle lies below the free reactants in electronic energy, where transition-state theory overstates the rate. No barrier was sought on the way into the complex before it."]}, "run_times": ["search over shapes, conformers and spins, with the learned potential OrbMol-v2, 4 runs (2 to 15 atoms): 7 to 101 s each on 4 vCPUs (AMD EPYC, Intel Xeon).", "ωB97X-D3(BJ) relaxations and vibrations, and single points in four functionals, in PySCF, 2 runs (5 to 15 atoms): 4,098 to 7,653 s each on 16 vCPUs (AMD EPYC).", "ωB97X-D3(BJ) relaxations and vibrations, and single points in four functionals, in PySCF, 2 runs (2 to 12 atoms): 11 to 291 s each on 4 vCPUs (AMD EPYC).", "search for a reaction's path, with the learned potential OrbMol-v2, 2 runs (17 atoms): 369 to 446 s each on 16 vCPUs (AMD EPYC, Intel Xeon).", "ωB97X-D3(BJ) saddle search and vibrations, and single points in four functionals, in PySCF (17 atoms): 8,375 s on 16 vCPUs (AMD EPYC).", "ωB97X-D3(BJ) relaxation of a complex, its vibrations, and single points in four functionals, in PySCF (17 atoms): 3,633 s on 16 vCPUs (AMD EPYC)."]}